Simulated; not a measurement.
{"formula": "Y(CO3)F", "space_group": "P-62m", "property": "dielectric response", "method": {"name": "r²SCAN perturbation theory, at 0 K", "program": "dft", "known_error": "In our tests against measurements, in r²SCAN, electronic permittivities of main-group and closed-shell compounds were typically 4% too high (65 crystals)."}, "notes": ["The indices and the reflectance, at normal incidence, hold well below the gap and above the vibrations, and the polarisability is by Clausius and Mossotti's relation. A single permittivity is a mean over directions, and the single index and the reflectance follow from the mean electronic permittivity. The principal indices are listed lowest first, and the birefringence is their spread.", "Tensors have x along a and y in the plane of a and b, and a Born tensor is that of the atom at its site's listed position, with a row for each direction of the field. An element's sites are numbered in the structure's order.", "The listed frequencies are harmonic, at Γ and transverse, with each degenerate set given once, and a negative one is imaginary. Stability away from Γ wasn't calculated.", "The remaining notes are on the crystal's structure and ground state.", "The gap in r²SCAN is typically 20 to 30% too narrow, by our tests."], "caution": "The crystal's structure or ground state is in some doubt; see the notes after the results.", "values": {"static_permittivity": null, "electronic_permittivity": 3.07, "ionic_permittivity": null, "refractive_index": 1.75, "principal_refractive_indices": [1.714, 1.714, 1.825], "birefringence": 0.111, "reflectance_below_the_gap": 0.075, "electronic_polarisability_Å3_per_formula_unit": 6.32, "static_permittivity_tensor": null, "electronic_permittivity_tensor": [[2.94, 0, 0], [0, 2.94, 0], [0, 0, 3.33]], "born_charges_e": [{"site": "Y", "mean": 4.05, "tensor": [[3.86, 0, 0], [0, 4.2, 0], [0, 0, 4.09]]}, {"site": "C", "mean": 2.27, "tensor": [[2.84, 0, 0], [0, 0.43, 0], [0, 0, 3.53]]}, {"site": "O1", "mean": -1.52, "tensor": [[-2.08, 0, 0], [0, -0.68, 0], [0, 0, -1.81]]}, {"site": "O2", "mean": -1.71, "tensor": [[-1.48, 0, 0.71], [0, -1.17, 0], [0.75, 0, -2.48]]}, {"site": "F1", "mean": -1.48, "tensor": [[-1.82, 0, 0], [0, -1.82, 0], [0, 0, -0.79]]}, {"site": "F2", "mean": -1.33, "tensor": [[-1.55, 0, 0], [0, -1.55, 0], [0, 0, -0.89]]}], "infrared_active_frequencies_cm-1": [-78, 157, 169, 189, 197, 228, 249, 300, 343, 384, 465, 673, 743, 861, 1135, 1495, 1499], "permittivity_that_each_adds": null, "other_optical_frequencies_cm-1": [-42, 133, 137, 143, 158, 193, 219, 240, 280, 289, 331, 691, 738, 872, 1133, 1441, 1489], "highest_polar_longitudinal_frequency_cm-1": 1631}, "structure": {"cell": {"a": 6.873, "c": 4.757}, "sites": [["Y", "3f", 0.3229, 0, 0], ["C", "3g", 0.6036, 0, 0.5], ["O", "3g", 0.4162, 0, 0.5], ["O", "6i", 0.6916, 0, 0.2641], ["F", "1a", 0, 0, 0], ["F", "2c", "1/3", "2/3", 0]], "relaxed_in": "r²SCAN", "starting_structure": "a guess, made by putting other elements into another crystal's structure, and relaxing or resizing it with learned potentials"}, "ground_state": {"method": "r²SCAN", "program": "dft", "energy_above_hull_meV_per_atom": 44, "magnetic_order": "none"}, "notes_on_the_results": {"notes": ["The static permittivity is too unsure to count as a result. A vibration at Γ is imaginary, at 78i cm⁻¹, so in r²SCAN the crystal would distort, unless zero-point motion or heat holds it. The ions' response holds only at a minimum. Moving the atoms along the vibration at 78i cm⁻¹ would lower the space group to P31m. From the electrons and the real vibrations alone, the static permittivity would be 13.6 in the plane of a and b and 13.7 along c, with a mean of 13.6.", "The lowest optical vibration's kinetic energy is 73% O and 27% F, and the highest one's 71% C and 29% O.", "By site, the lowest vibration's kinetic energy is 58% O2, 18% F1 and 15% O1.", "The remaining notes are on the crystal's structure and ground state.", "The crystal lies 44 meV per atom above another structure of this formula, one from our own calculations in space group P-62c."]}, "run_times": {"this_property": ["r²SCAN DFPT Γ-point phonons, permittivity and Born charges with their ground state (18 atoms, 80 k-points, further k-points of its own for the field's response): 57 s on 16 vCPUs (Intel Xeon)."]}}